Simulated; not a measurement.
{"formula": "Ti2Mo3Si3", "space_group": "Ibam", "property": "Bader charges", "method": {"name": "r²SCAN, with Bader's analysis of the density", "program": "our DFT code", "known_error": "In our tests on over 100 crystals, our DFT code's and VASP's mean charges of an element differed by 0.01 e in the median, and by about 0.3 e at most, in perchlorates, where our DFT code's match a calculation with all the electrons."}, "notes": ["Sites are numbered by element in the order of the structure's list, and are given only where an element's atoms differ by 0.05 e or more.", "A Bader charge is not an oxidation state: in a salt it's usually smaller, and in an alloy it also counts how the atoms share the space.", "Our own script averages the atoms' charges, and gives any maximum of the density on a bond between two like atoms of a non-metal or metalloid to those atoms.", "Electrons between the atoms, as in an electride, count as an atom's unless the density has a maximum there."], "values": {"mean_charges_e": {"Ti": 1.28, "Mo": 0.14, "Si": -1.0}, "charges_of_unlike_sites_e": {"Mo1": 0.06, "Mo2": 0.18, "Si1": -0.94, "Si2": -1.03}, "mean_basin_volumes_Å3": {"Ti": 10.0, "Mo": 15.6, "Si": 16.4}}, "structure": {"cell": {"a": 9.719, "b": 9.671, "c": 4.937}, "sites": [["Ti", "8j", 0.0794, 0.2747, 0], ["Mo", "4a", 0, 0, 0.25], ["Mo", "8j", 0.2172, 0.5767, 0], ["Si", "4b", 0.5, 0, 0.25], ["Si", "8j", 0.1634, 0.835, 0]], "relaxed_in": "r²SCAN", "starting_structure": "a guess, made by putting other elements into another crystal's structure, and relaxing or resizing it with learned potentials"}, "ground_state": {"method": "r²SCAN", "program": "our DFT code", "energy_above_hull_meV_per_atom": 14, "magnetic_order": "none"}, "notes_on_the_results": {"notes": ["The remaining notes are on the crystal's structure and ground state.", "The crystal lies 14 meV per atom above another structure of this formula, one from our own calculations in space group P1."]}, "run_times": {"this_property": ["Our DFT code, r²SCAN single point with Bader charges (16 atoms, 375 k-points): 17 s on 16 vCPUs (AMD EPYC)."]}}